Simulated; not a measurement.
{"formula": "Sr5Al2Si2N8", "space_group": "Pbcn", "property": "Bader charges", "method": {"name": "r²SCAN, with Bader's analysis of the density", "program": "our DFT code", "known_error": "In our tests on over 100 crystals, our DFT code's and VASP's mean charges of an element differed by 0.01 e in the median, and by about 0.3 e at most, in perchlorates, where our DFT code's match a calculation with all the electrons."}, "notes": ["Sites are numbered by element in the order of the structure's list, and are given only where an element's atoms differ by 0.05 e or more.", "A Bader charge is not an oxidation state: in a salt it's usually smaller, and in an alloy it also counts how the atoms share the space.", "Our own script averages the atoms' charges, and gives any maximum of the density on a bond between two like atoms of a non-metal or metalloid to those atoms.", "The remaining notes are on the crystal's structure and ground state.", "The gap in r²SCAN is typically 20 to 30% too narrow, by our tests."], "values": {"mean_charges_e": {"Sr": 1.47, "Al": 2.44, "Si": 3.09, "N": -2.3}, "charges_of_unlike_sites_e": {"N1": -2.39, "N2": -2.2, "N3": -2.31, "N4": -2.32}, "mean_basin_volumes_Å3": {"Sr": 16.8, "Al": 4.2, "Si": 3.5, "N": 18.1}}, "structure": {"cell": {"a": 9.58, "b": 6.367, "c": 16.011}, "sites": [["Sr", "4c", 0, 0.1472, 0.25], ["Sr", "8d", 0.1448, 0.1295, 0.5773], ["Sr", "8d", 0.1948, 0.1702, 0.8985], ["Al", "8d", 0.1452, 0.4248, 0.7391], ["Si", "8d", 0.0058, 0.4081, 0.4304], ["N", "8d", 0.0127, 0.442, 0.8368], ["N", "8d", 0.0428, 0.1508, 0.4137], ["N", "8d", 0.134, 0.4839, 0.0038], ["N", "8d", 0.2339, 0.1606, 0.7364]], "relaxed_in": "r²SCAN", "starting_structure": "a guess, made by putting other elements into another crystal's structure, and relaxing or resizing it with learned potentials"}, "ground_state": {"method": "r²SCAN", "program": "our DFT code", "energy_above_hull_meV_per_atom": 0, "magnetic_order": "none"}, "run_times": {"this_property": ["Our DFT code, r²SCAN single point with Bader charges (68 atoms, 40 k-points): 47 s on 16 vCPUs (AMD EPYC)."]}}